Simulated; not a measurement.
{"formula": "CuGa5S8", "space_group": "C2", "property": "effective masses", "method": {"name": "r²SCAN without spin–orbit coupling or phonons, as the bare bands' conductivity masses, averaged over each edge's carriers at 300 K", "program": "The DFT code and BoltzTraP2 26.3.1"}, "notes": ["A carrier's mass is the harmonic mean over directions.", "The distance to the next band is the least at one k-point, among the states within 0.1 eV of the edge.", "The remaining notes are on the crystal's structure and ground state.", "r²SCAN puts Cu's and Ag's filled d levels too high, so such a compound's gap is typically 0.6 to 1.1 eV too narrow, and can close."], "caution": "Some of these results are doubtful; see the notes after them.", "values": {"electron_mass_mₑ": 0.27, "electron_masses_by_direction_mₑ": {"along c": 0.21, "along b": 0.31, "along a": 0.32}, "electron_density_of_states_mass_mₑ": 0.26, "effective_density_of_conduction_states_at_300_K_per_cm3": 3.4e+18, "conduction_bottom_at": "Γ", "distance_to_the_next_conduction_band_eV": 0.72, "hole_mass_mₑ": 1.5, "hole_masses_by_direction_mₑ": {"along a": 0.69, "along b": 2.6, "along c": 4.7}, "hole_density_of_states_mass_mₑ": 3.0, "effective_density_of_valence_states_at_300_K_per_cm3": 1.3e+20, "valence_top_at": "Γ", "distance_to_the_next_valence_band_eV": 0.02}, "structure": {"cell": {"a": 7.456, "b": 10.42, "c": 7.452, "beta": 90.22}, "sites": [["Cu", "2a", 0, 0, 0], ["Ga", "2a", 0, 0.5124, 0], ["Ga", "2b", 0, 0.5002, 0.5], ["Ga", "2b", 0, 0.9876, 0.5], ["Ga", "4c", 0.2368, 0.7505, 0.2433], ["S", "4c", 0.0011, 0.3717, 0.2482], ["S", "4c", 0.012, 0.8708, 0.7521], ["S", "4c", 0.2472, 0.1271, 0.4948], ["S", "4c", 0.2471, 0.1297, 0.006]], "relaxed_in": "r²SCAN", "starting_structure": "a guess, made by putting other elements into another crystal's structure, and relaxing or resizing it with learned potentials"}, "ground_state": {"method": "r²SCAN", "program": "dft", "energy_above_hull_meV_per_atom": 0, "magnetic_order": "none"}, "notes_on_the_results": {"notes": ["The gap of these bands, 1.23 eV, is well under HSE06's with spin–orbit coupling, 2.08, so a light band's mass is probably too light."], "on_the_method": {"known_error": "These bands' gap is far from HSE06's, which our tests don't cover, and a light band's mass can then be off by a factor of two or more."}}, "run_times": {"this_property": ["r²SCAN single point with band energies, 6 runs (14 atoms, 36 k-points): from 14 s (bands at 60 k-points) to 39 s (bands at 320 k-points) on 16 vCPUs (AMD EPYC), summing to 2.7 min.", "BoltzTraP2, band interpolation and Boltzmann transport (14 atoms, 4 bands, 771 irreducible k-points): 34 s on 4 vCPUs (AMD EPYC).", "Together these used 45 vCPU-minutes."]}}